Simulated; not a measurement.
{"material": "amorphous As₃₆Ge₁₂Te₅₂", "family": "chalcogenide glasses", "design": {"Ge": 12, "As": 36, "Sb": 0, "Si": 0, "Ga": 0, "chalcogens": {"Te": 100}}, "nominal_atomic_percent": {"As": 36, "Ge": 12, "Te": 52.0}, "method": "One small cell of this glass, which a learned potential quenched from the melt. r²SCAN-D3 in the DFT code relaxed the atoms without spin, in a cell whose volume the potential had set, and HSE06 was run on the result. A gap lies between a cell's highest filled and lowest empty levels at Γ. The gap without tail states leaves about four orbitals per hundred atoms out of each band. The formation energy is from the elements' crystals, with no correction. The quench is many orders of magnitude faster than any real melt's, and the glass has no hydrogen or pores, so a deposited film may be denser or lighter. This composition may crystallise or unmix when it is really melted. In tests r²SCAN-D3 lowered the potential's resting cells by 20 to 75 meV/atom, so the potential's structures are approximate.", "check_against_measurements": "None of these values has been checked against measurements.", "atoms_in_the_cell": {"As": 28, "Ge": 9, "Te": 41}, "shows_crystalline_order": false, "formation_energy_ev_per_atom": 0.103, "r2scan_gap_ev": 0.496, "r2scan_gap_without_tail_states_ev": 1.007, "hse06_gap_ev": 0.761, "hse06_gap_without_tail_states_ev": 1.332, "relaxation": {"converged": true, "steps": 21, "energy_change_ev": -2.835, "largest_force_left_ev_per_angstrom": 0.038}, "structure_from_the_learned_potential": {"cubic_cell_side_angstrom": 13.659, "positions_angstrom": {"As": [[13.319, 8.559, 4.229], [2.358, 7.802, 1.141], [6.773, 1.356, 10.38], [5.139, 2.082, 13.581], [5.1, 0.256, 11.868], [1.107, 2.612, 3.621], [0.776, 13.622, 12.242], [4.625, 13.459, 5.934], [10.878, 9.115, 4.364], [2.305, 4.268, 8.718], [5.334, 5.083, 10.736], [3.835, 11.392, 4.767], [0.597, 13.486, 1.075], [13.405, 10.114, 0.296], [12.185, 0.639, 11.377], [10.65, 2.447, 5.132], [7.412, 3.18, 6.778], [7.917, 6.349, 4.086], [3.983, 5.217, 3.722], [1.599, 12.407, 4.3], [7.007, 6.089, 9.146], [11.791, 3.007, 12.29], [10.744, 12.919, 4.71], [5.818, 8.242, 8.747], [5.824, 5.044, 7.216], [7.724, 4.305, 2.696], [8.825, 0.307, 11.308], [4.678, 3.535, 8.906]], "Ge": [[0.526, 12.766, 8.38], [6.252, 7.564, 2.71], [0.821, 11.143, 11.969], [9.252, 9.801, 9.89], [9.905, 7.32, 2.905], [10.028, 3.451, 2.96], [0.476, 10.554, 5.474], [7.575, 11.69, 7.378], [2.236, 7.292, 6.786]], "Te": [[4.253, 8.227, 12.999], [13.242, 7.191, 6.445], [7.457, 0.392, 1.435], [13.087, 10.235, 9.956], [7.764, 12.22, 12.966], [11.02, 9.526, 11.751], [4.874, 12.199, 2.313], [7.48, 9.025, 6.756], [11.038, 11.18, 2.762], [11.607, 5.434, 2.321], [10.085, 1.521, 1.159], [7.15, 9.842, 1.9], [9.857, 8.035, 8.046], [3.304, 10.649, 11.537], [12.025, 5.84, 9.589], [1.71, 4.951, 2.466], [7.076, 3.441, 12.033], [10.102, 4.06, 10.509], [5.552, 6.023, 0.713], [2.601, 6.761, 9.393], [6.623, 2.579, 4.316], [4.134, 7.81, 4.244], [9.465, 12.395, 9.152], [9.676, 4.469, 6.504], [3.092, 0.694, 1.8], [9.136, 8.351, 0.627], [1.877, 10.346, 1.828], [0.151, 4.481, 11.386], [13.216, 2.21, 1.495], [13.071, 3.354, 5.548], [2.041, 0.477, 6.346], [2.864, 3.255, 12.633], [0.284, 7.658, 13.231], [2.347, 10.067, 7.227], [2.641, 4.557, 6.032], [6.826, 9.505, 10.833], [12.841, 1.378, 8.982], [5.265, 12.535, 8.295], [8.117, 12.77, 5.071], [12.094, 11.653, 6.726], [3.012, 1.32, 10.573]]}}, "structure_relaxed_by_dft": {"cubic_cell_side_angstrom": 13.659, "positions_angstrom": {"As": [[12.957, 8.294, 4.532], [2.207, 7.749, 0.83], [6.962, 1.369, 10.647], [5.271, 2.186, 0.126], [5.284, 0.33, 12.156], [1.575, 2.747, 4.127], [0.996, 13.506, 12.244], [4.151, 13.404, 5.884], [10.67, 9.157, 4.206], [2.666, 3.795, 8.217], [5.243, 4.979, 10.669], [3.555, 11.204, 4.842], [0.75, 13.293, 1.029], [13.042, 10.129, 0.278], [12.403, 0.631, 11.507], [11.189, 2.883, 5.422], [7.926, 3.428, 7.162], [8.115, 6.435, 4.062], [4.353, 5.154, 3.101], [1.314, 12.104, 4.227], [7.013, 6.286, 9.442], [11.973, 2.948, 12.467], [10.477, 12.895, 4.829], [5.502, 8.272, 9.213], [6.24, 5.261, 7.313], [7.983, 4.253, 2.956], [9.22, 0.638, 11.364], [5.078, 3.451, 8.735]], "Ge": [[0.49, 12.71, 8.469], [6.418, 7.557, 2.567], [0.578, 11.075, 11.995], [8.784, 10.694, 9.297], [10.006, 7.296, 2.674], [10.332, 3.571, 3.166], [0.156, 10.381, 5.564], [7.128, 11.536, 7.43], [1.618, 7.157, 6.619]], "Te": [[4.053, 8.276, 12.724], [12.51, 7.369, 6.952], [7.491, 0.355, 1.094], [12.956, 10.136, 9.916], [8.955, 12.285, 13.063], [10.528, 9.904, 11.232], [4.72, 11.932, 2.6], [6.54, 8.873, 6.834], [11.095, 11.345, 2.803], [11.731, 5.455, 2.029], [10.435, 1.371, 1.635], [7.277, 9.727, 1.414], [9.231, 8.693, 7.55], [3.053, 10.568, 11.344], [11.623, 6.139, 10.627], [2.025, 4.574, 2.12], [7.014, 3.594, 12.123], [10.369, 3.66, 10.363], [5.45, 5.903, 0.736], [2.428, 6.289, 8.988], [7.264, 2.525, 4.798], [4.157, 7.679, 3.929], [9.647, 13.257, 9.027], [10.024, 4.907, 6.625], [3.275, 0.474, 1.703], [9.152, 8.026, 0.333], [1.635, 10.218, 1.648], [0.209, 4.629, 11.527], [13.328, 1.995, 1.499], [13.501, 4.166, 5.503], [1.553, 0.333, 6.186], [2.816, 3.14, 12.848], [13.533, 7.637, 13.203], [1.896, 9.749, 7.404], [3.499, 3.795, 5.691], [6.704, 10.017, 10.817], [13.108, 1.407, 9.119], [4.824, 12.579, 8.258], [7.925, 12.119, 4.959], [11.912, 11.671, 6.875], [3.427, 1.556, 10.593]]}}, "run_times": ["a learned potential's quench at 0.5 K/ps in LAMMPS, 4 melts to a run, 4 runs (400 atoms): 4,924 to 5,473 s each on 4 vCPUs (AMD EPYC, Intel Xeon).", "a learned potential's quench of 6 small cells in LAMMPS (83 atoms): 211 s on 4 vCPUs (AMD EPYC).", "r²SCAN-D3 relaxation, 6 runs (77 to 83 atoms): 153 to 334 s each on 16 vCPUs (AMD EPYC, Intel Xeon).", "r²SCAN-D3 single point, 6 runs (77 to 83 atoms): 8 to 27 s each on 16 vCPUs (AMD EPYC, Intel Xeon).", "HSE06 single point, 6 runs (77 to 83 atoms): 36 to 76 s each on 16 vCPUs (AMD EPYC, Intel Xeon)."]}